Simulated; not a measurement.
{"series": "Ti at the grain boundaries of Al (fcc)", "what_changes": "the boundary", "about": "These values are gathered from the members' own records, and the series may have further members that aren't given here. A pair of members is compared in the methods that have both. The methods disagree on it if two put it in opposite orders, each by more than any stated margin, and it's otherwise too close to tell if one is within that margin. Signs are counted likewise. A percentage is null where the mean size is within the margin. Agreement between methods doesn't show that they're right.", "quantities": [{"quantity": "segregation energy, in eV: the guest's lowest form at the boundary less its lowest in the bulk, so negative where it's bound", "methods_and_checks": ["r²SCAN relaxations, from a learned potential's search, with the other methods as single points on those structures, scaled to their own lattices. They're at 0 K, with one guest in a small periodic cell. In our tests on 14 cases in metals, twice the area moved the lowest segregation energy by 0.04 eV on average (6% of the mean size, and at most 0.20 eV), and the change in the work of separation by 0.05 eV on average (5% of the mean size, and at most 0.39 eV). Harder searches on other potentials found a form over 0.05 eV lower, in the bulk or at the boundary, in none of 40 random cases, and on the faces in 1 of 40. This sort missed its lab check, of segregation energies in metals. Differences between guests' enthalpies in one metal were off by 0.43 eV, or 139% of their measured size. The median of three of our higher-energy boundaries stood for a polycrystal. Ours is the lowest site's energy at 0 K, while a measurement is made hot, and averages over many sites."], "members": [{"member": "Σ3 (111)[1-10] symmetric tilt boundary", "note": "In our tests transition metals in aluminium still felt their images in cells of this size, so the values may be off by about 0.1 eV, which can be all of a weak binding.", "r²SCAN": 0.0, "PBEsol": -0.03, "RPBE": -0.04}, {"member": "Σ11 (113)[1-10] symmetric tilt boundary", "note": "In our tests transition metals in aluminium still felt their images in cells of this size, so the values may be off by about 0.1 eV, which can be all of a weak binding.", "r²SCAN": -0.08, "PBEsol": -0.06, "RPBE": -0.06}, {"member": "Σ5 (001) twist boundary", "note": "In our tests transition metals in aluminium still felt their images in cells of this size, so the values may be off by about 0.1 eV, which can be all of a weak binding.", "r²SCAN": -0.26, "PBEsol": -0.23, "RPBE": -0.22}, {"member": "Σ3 (112)[1-10] symmetric tilt boundary", "note": "In our tests transition metals in aluminium still felt their images in cells of this size, so the values may be off by about 0.1 eV, which can be all of a weak binding.", "r²SCAN": -0.19, "PBEsol": -0.12, "RPBE": -0.12}, {"member": "Σ11 (332)[1-10] symmetric tilt boundary", "note": "In our tests transition metals in aluminium still felt their images in cells of this size, so the values may be off by about 0.1 eV, which can be all of a weak binding.", "r²SCAN": -0.11, "PBEsol": -0.05, "RPBE": -0.05}, {"member": "Σ19 (331)[1-10] symmetric tilt boundary", "note": "In our tests transition metals in aluminium still felt their images in cells of this size, so the values may be off by about 0.1 eV, which can be all of a weak binding.", "r²SCAN": -0.08, "PBEsol": -0.05, "RPBE": -0.05}, {"member": "Σ5 (310)[001] symmetric tilt boundary", "note": "In our tests transition metals in aluminium still felt their images in cells of this size, so the values may be off by about 0.1 eV, which can be all of a weak binding.", "r²SCAN": -0.12, "PBEsol": -0.08, "RPBE": -0.09}, {"member": "Σ5 (210)[001] symmetric tilt boundary", "note": "In our tests transition metals in aluminium still felt their images in cells of this size, so the values may be off by about 0.1 eV, which can be all of a weak binding.", "r²SCAN": -0.19, "PBEsol": -0.13, "RPBE": -0.12}, {"member": "Σ13 (510)[001] symmetric tilt boundary", "note": "In our tests transition metals in aluminium still felt their images in cells of this size, so the values may be off by about 0.1 eV, which can be all of a weak binding.", "r²SCAN": -0.16, "PBEsol": -0.13, "RPBE": -0.12}], "agreement": {"margin": 0.05, "all methods": {"on_each_member's_sign": {"agree": 6, "disagree": 0, "too_close_to_tell": 3}, "on_each_pair's_order": {"agree": 19, "disagree": 0, "too_close_to_tell": 17}}, "PBEsol against r²SCAN": {"on_each_member's_sign": {"agree": 6, "disagree": 0, "too_close_to_tell": 3}, "on_each_pair's_order": {"agree": 19, "disagree": 0, "too_close_to_tell": 17}, "mean_difference": 0.0344, "mean_absolute_difference_as_percent_of_the_mean_size": 31.1, "mean_absolute_difference_in_changes_between_members_as_percent_of_their_mean_size": 36.0}, "RPBE against r²SCAN": {"on_each_member's_sign": {"agree": 6, "disagree": 0, "too_close_to_tell": 3}, "on_each_pair's_order": {"agree": 19, "disagree": 0, "too_close_to_tell": 17}, "mean_difference": 0.0356, "mean_absolute_difference_as_percent_of_the_mean_size": 33.6, "mean_absolute_difference_in_changes_between_members_as_percent_of_their_mean_size": 40.2}}}, {"quantity": "change in the ideal work of separation, in eV for each guest, when the boundary is parted into two free faces, with the guest in its lowest form on or just under either face", "methods_and_checks": ["r²SCAN relaxations, from a learned potential's search, with the other methods as single points on those structures, scaled to their own lattices. They're at 0 K, with one guest in a small periodic cell. In our tests on 14 cases in metals, twice the area moved the lowest segregation energy by 0.04 eV on average (6% of the mean size, and at most 0.20 eV), and the change in the work of separation by 0.05 eV on average (5% of the mean size, and at most 0.39 eV). Harder searches on other potentials found a form over 0.05 eV lower, in the bulk or at the boundary, in none of 40 random cases, and on the faces in 1 of 40. This sort passed its lab check, of the sign of a guest's effect on cohesion in metals. Most of those measurements are loose, and the size of the change is unchecked."], "members": [{"member": "Σ3 (111)[1-10] symmetric tilt boundary", "note": "In our tests transition metals in aluminium still felt their images in cells of this size, so the values may be off by about 0.1 eV, which can be all of a weak binding.", "r²SCAN": 0.1, "PBEsol": 0.18, "RPBE": 0.19}, {"member": "Σ11 (113)[1-10] symmetric tilt boundary", "note": "In our tests transition metals in aluminium still felt their images in cells of this size, so the values may be off by about 0.1 eV, which can be all of a weak binding.", "r²SCAN": 0.04, "PBEsol": 0.06, "RPBE": 0.05}, {"member": "Σ5 (001) twist boundary", "note": "In our tests transition metals in aluminium still felt their images in cells of this size, so the values may be off by about 0.1 eV, which can be all of a weak binding.", "r²SCAN": 0.27, "PBEsol": 0.25, "RPBE": 0.24}, {"member": "Σ3 (112)[1-10] symmetric tilt boundary", "note": "In our tests transition metals in aluminium still felt their images in cells of this size, so the values may be off by about 0.1 eV, which can be all of a weak binding.", "r²SCAN": 0.39, "PBEsol": 0.37, "RPBE": 0.37}, {"member": "Σ11 (332)[1-10] symmetric tilt boundary", "note": "In our tests transition metals in aluminium still felt their images in cells of this size, so the values may be off by about 0.1 eV, which can be all of a weak binding.", "r²SCAN": 0.13, "PBEsol": 0.17, "RPBE": 0.16}, {"member": "Σ19 (331)[1-10] symmetric tilt boundary", "note": "In our tests transition metals in aluminium still felt their images in cells of this size, so the values may be off by about 0.1 eV, which can be all of a weak binding.", "r²SCAN": -0.06, "PBEsol": 0.01, "RPBE": 0.01}, {"member": "Σ5 (310)[001] symmetric tilt boundary", "note": "In our tests transition metals in aluminium still felt their images in cells of this size, so the values may be off by about 0.1 eV, which can be all of a weak binding.", "r²SCAN": 0.09, "PBEsol": 0.14, "RPBE": 0.15}, {"member": "Σ5 (210)[001] symmetric tilt boundary", "note": "In our tests transition metals in aluminium still felt their images in cells of this size, so the values may be off by about 0.1 eV, which can be all of a weak binding.", "r²SCAN": 0.25, "PBEsol": 0.23, "RPBE": 0.23}, {"member": "Σ13 (510)[001] symmetric tilt boundary", "note": "In our tests transition metals in aluminium still felt their images in cells of this size, so the values may be off by about 0.1 eV, which can be all of a weak binding.", "r²SCAN": 0.29, "PBEsol": 0.31, "RPBE": 0.31}], "agreement": {"margin": 0.05, "all methods": {"on_each_member's_sign": {"agree": 7, "disagree": 0, "too_close_to_tell": 2}, "on_each_pair's_order": {"agree": 26, "disagree": 0, "too_close_to_tell": 10}}, "PBEsol against r²SCAN": {"on_each_member's_sign": {"agree": 7, "disagree": 0, "too_close_to_tell": 2}, "on_each_pair's_order": {"agree": 27, "disagree": 0, "too_close_to_tell": 9}, "mean_difference": 0.0244, "mean_absolute_difference_as_percent_of_the_mean_size": 21.0, "mean_absolute_difference_in_changes_between_members_as_percent_of_their_mean_size": 27.1}, "RPBE against r²SCAN": {"on_each_member's_sign": {"agree": 7, "disagree": 0, "too_close_to_tell": 2}, "on_each_pair's_order": {"agree": 26, "disagree": 0, "too_close_to_tell": 10}, "mean_difference": 0.0233, "mean_absolute_difference_as_percent_of_the_mean_size": 21.6, "mean_absolute_difference_in_changes_between_members_as_percent_of_their_mean_size": 30.4}}}]}